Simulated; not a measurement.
{"material": "Cmcm ScGe(010) on Pnma CaSnO₃(001)", "family": "metals on semiconductors and insulators", "design": {"substrate": "CaSnO3", "film": "ScGe", "fit": 1}, "method": "One abrupt interface between two stoichiometric slabs in vacuum, at 0 K, with the film strained to the substrate. Indices are on the axes of each space group's standard setting. Each crystal was relaxed beforehand in r²SCAN+rVV10 in VASP. The learned potential PET-MAD ranked its faces and endings, and with D3 chose the arrangement, and but for magnetic metals and some other magnets set the film's thinning and inner displacements and each slab's far face, which DFT holds as they are. r²SCAN+rVV10 in our DFT code (PAW, 480 eV, dipole correction) relaxed up to 6 Å on each side of the interface, and the same atoms of each slab alone, for up to three pairs of endings. The values are those of the pair with the highest work of separation less the cost of its two cuts, which is the potential's less what the bare slabs gain in DFT. Band edges are those of the unstrained bulk crystals in HSE06, plus any spin–orbit shift from r²SCAN in VASP, lined up by the atoms' potentials in each slab's middle, and followed to the interface along any field there.", "check_against_measurements": {"summary": "The barriers were compared with published measurements on 249 pairs, whatever face was measured and with a pair's two barriers related by its measured gap, and were 0.45 eV off for electrons and 0.53 for holes (root mean square), with the largest misses on wide gaps. Their differences between two substrates under one metal beat predicting none, though for electrons only narrowly without the gaps of over 5 eV, but those between two metals on one substrate didn't: they were 0.44 eV off against 0.38, though 70% of those measured at 0.2 eV or more had the right sign. The works were compared with those of 62 pairs, mostly from liquid drops on ceramics or glass and then raised by 28% (the median by which the solid metals' calculated surface energies exceed their liquids' measured surface tensions), and were 0.76 J/m² too high on average, most of all on nitrides, SiC and diamond, and their differences were worse than predicting none (1.04 against 0.54 J/m²). The dipole is unchecked. Where two metals' barriers were calculated to differ by 0.65 eV or more, the measured difference was typically a third of that, so a ranking of metals is the calculation's, and may not hold in real contacts. The 25 electron barriers that were calculated at 0.6 eV or less, with 1.5 eV or more for holes, were 0.5 eV too low on average. About a fifth of the library was added after this comparison: most of its magnets, ordered alloys and semimetals, every crystal of over 24 atoms, and those with Pr, Nd or a noble gas. Eleven electron barriers with those metals, seven of them Cr's, were then 0.77 eV off, or 0.43 without Cr on BN, which was 2.2 eV too low. Three more were stopped unfinished.", "properties": {"electron barrier": {"bar": "missed, with an error in a change of substrate of 0.63 eV, against a bar of 0.40 and 1.31 for predicting no change", "least_change_taken_as_resolved": "0.65 eV"}, "hole barrier": {"bar": "missed, with an error in a change of substrate of 0.80 eV, against a bar of 0.40 and 1.71 for predicting no change", "least_change_taken_as_resolved": "0.8 eV"}}, "failed": {"a barrier's change between two metals on one substrate": "an error of 0.44 eV, against a bar of 0.40 and 0.38 for predicting no change", "work of separation": "an error in a change of 1.04 J/m², against a bar of 0.45 and 0.54 for predicting no change"}}, "known_limit": "Against measurements of liquid metals on crystals with a gap, this method's works of separation did worse than predicting no change. They are those of ideal, clean faces, and can be many times the measured ones, above all on diamond, SiC and nitrides.", "warnings": ["Nothing tests how far the two crystals would react in time, or whether this interface could be grown. Other faces, endings or oxygen contents can give very different values."], "caution": "Some of these results are doubtful; see the notes after them.", "substrate": {"formula": "CaSnO3", "space_group": "Pnma", "lattice_lengths_A": [5.683, 7.885, 5.51], "face": "(001)", "cells_in_the_ending": 1, "outer_planes_before_relaxing": "O₂, O at 0.5 Å, Ca₂Sn₂ at 1.1 Å, O at 1.7 Å", "on_the_relaxed_bare_face": "each element's outermost atom lies at a depth of 0.0 Å for O, 0.5 Å for Ca and 0.9 Å for Sn", "hse06_gap_eV": 4.21, "r2scan_rvv10_gap_without_spin_orbit_coupling_eV": 3.25, "spin_orbit_coupling_included": true, "bare_ionisation_energy_eV": 7.59, "bare_electron_affinity_eV": 3.38}, "film": {"formula": "ScGe", "space_group": "Cmcm", "lattice_lengths_A": [4.009, 10.064, 3.758], "face": "(010)", "cells_in_the_ending": 1, "outer_planes_before_relaxing": "Sc, Ge at 0.5 Å, Ge at 2.3 Å, Sc at 2.7 Å", "on_the_relaxed_bare_face": "each element's outermost atom lies at a depth of 0.0 Å for Sc and 0.2 Å for Ge", "note": "The lattice lengths are the unstrained crystal's, and the bare levels the strained film's.", "bare_work_function_eV": 2.88}, "fit": "6 cells of ScGe(010) on 2 of CaSnO₃(001), with [100] along [010], in 89.6 Å² and 212 atoms; the film is strained by +0.8% and −1.7% in the plane and +0.4% along its normal", "values": {"electron_barrier_eV": 0.08, "hole_barrier_eV": 4.13, "work_of_separation_J_per_m2": 2.53, "shortest_distance_across_A": 1.91, "interface_dipole_eV": -0.57}, "standard_errors": {"electron_barrier_eV": 0.05, "hole_barrier_eV": 0.05, "interface_dipole_eV": 0.05}, "definitions": {"electron_barrier_eV": "The substrate's conduction edge less the Fermi level.", "hole_barrier_eV": "The Fermi level less the substrate's valence edge.", "work_of_separation_J_per_m2": "The energy to part the interface into two relaxed slabs, with the film still strained.", "shortest_distance_across_A": "The shortest distance between an atom of the substrate and one of the film.", "interface_dipole_eV": "How far joining raises the film's levels against the substrate's, from where a common vacuum level puts them.", "standard_errors": "Rough allowances for tied endings, a field in a slab, charge in r²SCAN's bands or a semimetal's gap on the k-mesh. They aren't statistical, and leave out the method's own error."}, "search": ["the learned potential PET-MAD, with D3's dispersion, relaxed 32 placings, and has a work of separation of 2.76 J/m² for this one", "CaSnO₃ ends, before relaxing and in one cell of its face, in O₂, O at 0.5 Å, Ca₂Sn₂ at 1.1 Å, O at 1.7 Å", "ScGe ends, before relaxing and in one cell of its face, in Sc, Ge at 0.5 Å, Ge at 2.3 Å, Sc at 2.7 Å"], "other_endings": [], "bonding": "shortest distance across 1.91 Å (Sc–O, the film's atom first); contacts within 1.17 times their covalent radii and 0.7 Å of both atoms' shortest: Sc–O 10.0 per nm² at 1.91–2.23 Å", "structure": {"cell_A": [[0.0, 7.885, 0.0], [-11.366, 0.0, 0.0], [0.0, 0.0, 48.0]], "symbols": "O O O Ca Sn Sn Ca O O O O O O Ca Sn Sn Ca O O O O O O Ca Sn Sn Ca O O O O O O Ca Sn Sn Ca O O O O O O Ca Sn Sn Ca O O O O O O Ca Sn Sn Ca O O O O O O Ca Sn Sn Ca O O O O O O Ca Sn Sn Ca O O O O O O Ca Sn Sn Ca O O O O O O Ca Sn Sn Ca O O O O O O Ca Sn Sn Ca O O O O O O Ca Sn Sn Ca O O O O O O Ca Sn Sn Ca O O O O O O Ca Sn Sn Ca O O O Sc Ge Ge Sc Sc Ge Ge Sc Sc Ge Ge Sc Sc Ge Ge Sc Sc Ge Ge Sc Sc Ge Ge Sc Sc Ge Ge Sc Sc Ge Ge Sc Sc Ge Ge Sc Sc Ge Ge Sc Sc Ge Ge Sc Sc Ge Ge Sc Sc Ge Ge Sc Sc Ge Ge Sc Sc Ge Ge Sc Sc Ge Ge Sc Sc Ge Ge Sc Sc Ge Ge Sc", "substrate_atoms": 140, "positions_from_the_learned_potential_A": [[-3.83, 3.87, 7.34], [-3.83, 0.08, 7.34], [-6.02, 5.91, 7.56], [-2.75, 1.97, 8.09], [-5.54, 7.81, 8.29], [-5.54, 4.02, 8.29], [-2.71, 5.92, 7.82], [-0.37, 1.97, 8.35], [-1.68, 4.3, 9.27], [-1.68, 7.53, 9.27], [-4.67, 4.28, 10.08], [-4.67, 7.54, 10.08], [-3.12, 1.97, 10.36], [-0.35, 5.91, 10.97], [-2.85, 7.88, 10.96], [-2.85, 3.94, 10.96], [-5.42, 1.97, 11.05], [-2.63, 5.91, 11.53], [-1.18, 3.5, 12.08], [-1.18, 0.44, 12.08], [-3.98, 3.52, 12.65], [-3.98, 0.43, 12.65], [-5.47, 5.91, 13.17], [-2.54, 1.97, 13.66], [-5.68, 0.0, 13.74], [-5.68, 3.94, 13.74], [-3.15, 5.91, 13.82], [-0.22, 1.97, 14.31], [-1.7, 4.37, 14.82], [-1.7, 7.46, 14.82], [-4.54, 4.37, 15.41], [-4.54, 7.46, 15.41], [-3.06, 1.97, 15.92], [-0.31, 5.91, 16.42], [-2.84, 0.0, 16.49], [-2.84, 3.94, 16.49], [-5.38, 1.97, 16.57], [-2.62, 5.91, 17.06], [-1.14, 3.52, 17.58], [-1.14, 0.43, 17.58], [-3.98, 3.52, 18.16], [-3.98, 0.43, 18.16], [-5.47, 5.91, 18.68], [-2.54, 1.97, 19.17], [-5.68, 0.0, 19.25], [-5.68, 3.94, 19.25], [-3.15, 5.91, 19.33], [-0.22, 1.97, 19.82], [-1.7, 4.37, 20.34], [-1.7, 7.46, 20.34], [-4.55, 4.34, 20.93], [-4.59, 7.52, 21.01], [-3.03, 1.94, 21.48], [-0.3, 5.93, 21.87], [-2.83, 7.88, 22.03], [-2.85, 3.92, 22.0], [-5.45, 1.98, 22.04], [-2.63, 5.89, 22.58], [-1.25, 3.51, 23.27], [-1.17, 0.29, 23.25], [-4.12, 3.43, 23.57], [-3.9, 0.32, 23.87], [-5.56, 5.93, 24.14], [-2.65, 2.11, 24.82], [-5.69, 7.86, 24.84], [-5.72, 3.98, 24.75], [-3.02, 6.02, 24.77], [-0.79, 1.2, 25.94], [-2.87, 4.19, 26.14], [-1.14, 6.48, 26.22], [-9.51, 3.87, 7.34], [-9.51, 0.08, 7.34], [-0.34, 5.91, 7.56], [-8.43, 1.97, 8.09], [-11.22, 7.81, 8.29], [-11.22, 4.02, 8.29], [-8.4, 5.92, 7.82], [-6.05, 1.97, 8.35], [-7.37, 4.3, 9.27], [-7.36, 7.53, 9.27], [-10.36, 4.28, 10.08], [-10.36, 7.54, 10.08], [-8.8, 1.97, 10.36], [-6.03, 5.91, 10.97], [-8.54, 7.88, 10.96], [-8.54, 3.94, 10.96], [-11.1, 1.97, 11.05], [-8.31, 5.91, 11.53], [-6.86, 3.5, 12.08], [-6.86, 0.44, 12.08], [-9.67, 3.52, 12.65], [-9.67, 0.43, 12.65], [-11.15, 5.91, 13.17], [-8.22, 1.97, 13.66], [0.0, 0.0, 13.74], [0.0, 3.94, 13.74], [-8.83, 5.91, 13.82], [-5.9, 1.97, 14.31], [-7.38, 4.37, 14.82], [-7.38, 7.46, 14.82], [-10.22, 4.37, 15.41], [-10.22, 7.46, 15.41], [-8.74, 1.97, 15.92], [-5.99, 5.91, 16.42], [-8.52, 0.0, 16.49], [-8.52, 3.94, 16.49], [-11.06, 1.97, 16.57], [-8.31, 5.91, 17.06], [-6.82, 3.52, 17.58], [-6.82, 0.43, 17.58], [-9.67, 3.52, 18.16], [-9.67, 0.43, 18.16], [-11.15, 5.91, 18.68], [-8.22, 1.97, 19.17], [0.0, 0.0, 19.25], [0.0, 3.94, 19.25], [-8.83, 5.91, 19.33], [-5.9, 1.97, 19.82], [-7.38, 4.37, 20.34], [-7.38, 7.46, 20.34], [-10.24, 4.39, 20.91], [-10.23, 7.45, 20.91], [-8.71, 1.98, 21.39], [-6.0, 5.9, 21.83], [-8.55, 0.03, 21.96], [-8.57, 3.94, 21.96], [-11.16, 1.95, 22.08], [-8.26, 5.93, 22.53], [-6.96, 3.46, 23.21], [-6.93, 0.5, 23.28], [-9.82, 3.36, 23.5], [-9.79, 0.58, 23.51], [-10.76, 5.91, 24.06], [-8.42, 2.03, 24.67], [-11.2, 7.73, 24.79], [-11.21, 4.04, 24.79], [-8.5, 6.04, 24.75], [-4.3, 1.83, 26.6], [-8.58, 4.12, 25.89], [-9.37, 7.87, 25.98], [-6.73, 4.22, 40.66], [-4.83, 6.19, 40.41], [-6.73, 6.18, 38.5], [-4.83, 0.27, 38.03], [-6.72, 6.18, 35.76], [-4.83, 4.21, 35.28], [-6.72, 0.27, 33.47], [-4.83, 6.18, 32.99], [-6.72, 4.19, 30.65], [-4.91, 6.22, 30.28], [-6.69, 6.12, 28.4], [-4.88, 0.44, 27.83], [-6.73, 0.27, 40.66], [-4.83, 2.24, 40.41], [-6.73, 2.24, 38.5], [-4.83, 4.21, 38.03], [-6.72, 2.24, 35.76], [-4.83, 0.27, 35.28], [-6.72, 4.21, 33.47], [-4.83, 2.24, 32.99], [-6.75, 0.29, 30.71], [-4.82, 2.24, 30.18], [-6.87, 2.21, 28.45], [-4.39, 3.69, 27.38], [-10.52, 4.22, 40.66], [-8.62, 6.19, 40.41], [-10.51, 6.18, 38.5], [-8.62, 0.27, 38.03], [-10.51, 6.18, 35.76], [-8.61, 4.21, 35.28], [-10.51, 0.27, 33.47], [-8.61, 6.18, 32.99], [-10.52, 4.24, 30.72], [-8.59, 6.18, 30.22], [-10.49, 6.13, 28.57], [-8.75, 0.2, 27.83], [-10.52, 0.27, 40.66], [-8.62, 2.24, 40.41], [-10.51, 2.24, 38.5], [-8.62, 4.21, 38.03], [-10.51, 2.24, 35.76], [-8.61, 0.27, 35.28], [-10.51, 4.21, 33.47], [-8.61, 2.24, 32.99], [-10.52, 0.23, 30.71], [-8.65, 2.23, 30.23], [-10.61, 2.26, 28.54], [-8.67, 4.17, 27.78], [-2.94, 4.22, 40.66], [-1.05, 6.19, 40.41], [-2.94, 6.18, 38.5], [-1.04, 0.27, 38.03], [-2.93, 6.18, 35.76], [-1.04, 4.21, 35.28], [-2.93, 0.27, 33.47], [-1.04, 6.18, 32.99], [-2.95, 4.22, 30.65], [-1.08, 6.19, 30.18], [-3.2, 6.22, 28.54], [-1.07, 0.15, 27.61], [-2.94, 0.27, 40.66], [-1.05, 2.24, 40.41], [-2.94, 2.24, 38.5], [-1.04, 4.21, 38.03], [-2.93, 2.24, 35.76], [-1.04, 0.27, 35.28], [-2.93, 4.21, 33.47], [-1.04, 2.24, 32.99], [-2.94, 0.27, 30.71], [-0.95, 2.25, 30.42], [-2.61, 2.2, 28.71], [-1.32, 4.66, 27.31]], "relaxed_positions_A": [[-3.83, 3.87, 7.34], [-3.83, 0.08, 7.34], [-6.02, 5.91, 7.56], [-2.75, 1.97, 8.09], [-5.54, 7.81, 8.29], [-5.54, 4.02, 8.29], [-2.71, 5.92, 7.82], [-0.37, 1.97, 8.35], [-1.68, 4.3, 9.27], [-1.68, 7.53, 9.27], [-4.67, 4.28, 10.08], [-4.67, 7.54, 10.08], [-3.12, 1.97, 10.36], [-0.35, 5.91, 10.97], [-2.85, 7.88, 10.96], [-2.85, 3.94, 10.96], [-5.42, 1.97, 11.05], [-2.63, 5.91, 11.53], [-1.18, 3.5, 12.08], [-1.18, 0.44, 12.08], [-3.98, 3.52, 12.65], [-3.98, 0.43, 12.65], [-5.47, 5.91, 13.17], [-2.54, 1.97, 13.66], [-5.68, 0.0, 13.74], [-5.68, 3.94, 13.74], [-3.15, 5.91, 13.82], [-0.22, 1.97, 14.31], [-1.7, 4.37, 14.82], [-1.7, 7.46, 14.82], [-4.54, 4.37, 15.41], [-4.54, 7.46, 15.41], [-3.06, 1.97, 15.92], [-0.31, 5.91, 16.42], [-2.84, 0.0, 16.49], [-2.84, 3.94, 16.49], [-5.38, 1.97, 16.57], [-2.62, 5.91, 17.06], [-1.14, 3.52, 17.58], [-1.14, 0.43, 17.58], [-3.98, 3.52, 18.16], [-3.98, 0.43, 18.16], [-5.47, 5.91, 18.68], [-2.54, 1.97, 19.17], [-5.68, 0.0, 19.25], [-5.68, 3.94, 19.25], [-3.15, 5.91, 19.33], [-0.22, 1.97, 19.82], [-1.7, 4.37, 20.34], [-1.7, 7.46, 20.34], [-4.54, 4.36, 20.9], [-4.58, 7.51, 20.98], [-3.04, 1.94, 21.44], [-0.31, 5.93, 21.89], [-2.83, 7.88, 22.04], [-2.85, 3.91, 22.02], [-5.44, 1.97, 22.06], [-2.66, 5.88, 22.57], [-1.25, 3.51, 23.26], [-1.13, 0.21, 23.16], [-4.15, 3.41, 23.55], [-3.9, 0.36, 23.84], [-5.57, 5.94, 24.15], [-2.68, 2.18, 24.92], [-5.68, 7.88, 24.84], [-5.73, 3.99, 24.75], [-2.99, 6.07, 24.8], [-0.77, 1.22, 25.84], [-2.91, 4.25, 26.12], [-1.12, 6.51, 26.13], [-9.51, 3.87, 7.34], [-9.51, 0.08, 7.34], [-0.34, 5.91, 7.56], [-8.43, 1.97, 8.09], [-11.22, 7.81, 8.29], [-11.22, 4.02, 8.29], [-8.4, 5.92, 7.82], [-6.05, 1.97, 8.35], [-7.37, 4.3, 9.27], [-7.36, 7.53, 9.27], [-10.36, 4.28, 10.08], [-10.36, 7.54, 10.08], [-8.8, 1.97, 10.36], [-6.03, 5.91, 10.97], [-8.54, 7.88, 10.96], [-8.54, 3.94, 10.96], [-11.1, 1.97, 11.05], [-8.31, 5.91, 11.53], [-6.86, 3.5, 12.08], [-6.86, 0.44, 12.08], [-9.67, 3.52, 12.65], [-9.67, 0.43, 12.65], [-11.15, 5.91, 13.17], [-8.22, 1.97, 13.66], [0.0, 0.0, 13.74], [0.0, 3.94, 13.74], [-8.83, 5.91, 13.82], [-5.9, 1.97, 14.31], [-7.38, 4.37, 14.82], [-7.38, 7.46, 14.82], [-10.22, 4.37, 15.41], [-10.22, 7.46, 15.41], [-8.74, 1.97, 15.92], [-5.99, 5.91, 16.42], [-8.52, 0.0, 16.49], [-8.52, 3.94, 16.49], [-11.06, 1.97, 16.57], [-8.31, 5.91, 17.06], [-6.82, 3.52, 17.58], [-6.82, 0.43, 17.58], [-9.67, 3.52, 18.16], [-9.67, 0.43, 18.16], [-11.15, 5.91, 18.68], [-8.22, 1.97, 19.17], [0.0, 0.0, 19.25], [0.0, 3.94, 19.25], [-8.83, 5.91, 19.33], [-5.9, 1.97, 19.82], [-7.38, 4.37, 20.34], [-7.38, 7.46, 20.34], [-10.23, 4.42, 20.89], [-10.22, 7.43, 20.88], [-8.73, 1.98, 21.35], [-6.0, 5.9, 21.86], [-8.56, 0.03, 21.97], [-8.58, 3.93, 21.97], [-11.17, 1.94, 22.11], [-8.25, 5.92, 22.52], [-6.96, 3.46, 23.18], [-6.93, 0.48, 23.25], [-9.84, 3.32, 23.47], [-9.8, 0.58, 23.49], [-10.71, 5.9, 24.03], [-8.45, 2.03, 24.73], [-11.21, 7.7, 24.78], [-11.17, 4.05, 24.81], [-8.48, 6.07, 24.77], [-4.33, 1.93, 26.62], [-8.67, 4.13, 25.83], [-9.36, 7.88, 25.96], [-6.7, 4.21, 40.64], [-4.81, 6.18, 40.4], [-6.7, 6.18, 38.49], [-4.81, 0.26, 38.01], [-6.7, 6.18, 35.75], [-4.8, 4.2, 35.26], [-6.7, 0.26, 33.46], [-4.8, 6.18, 32.97], [-6.7, 4.19, 30.64], [-4.88, 6.19, 30.24], [-6.68, 6.13, 28.33], [-4.86, 0.49, 27.83], [-6.7, 0.27, 40.64], [-4.81, 2.24, 40.4], [-6.7, 2.23, 38.49], [-4.81, 4.21, 38.01], [-6.7, 2.23, 35.75], [-4.8, 0.26, 35.26], [-6.7, 4.21, 33.46], [-4.8, 2.23, 32.97], [-6.73, 0.27, 30.68], [-4.81, 2.23, 30.18], [-6.89, 2.22, 28.43], [-4.44, 3.8, 27.42], [-10.49, 4.21, 40.64], [-8.6, 6.18, 40.4], [-10.49, 6.18, 38.49], [-8.6, 0.26, 38.01], [-10.49, 6.18, 35.75], [-8.59, 4.2, 35.26], [-10.49, 0.26, 33.46], [-8.59, 6.18, 32.97], [-10.52, 4.23, 30.71], [-8.59, 6.16, 30.21], [-10.49, 6.12, 28.53], [-8.76, 0.2, 27.81], [-10.49, 0.27, 40.64], [-8.6, 2.24, 40.4], [-10.49, 2.23, 38.49], [-8.6, 4.21, 38.01], [-10.49, 2.23, 35.75], [-8.59, 0.26, 35.26], [-10.49, 4.21, 33.46], [-8.59, 2.23, 32.97], [-10.51, 0.22, 30.7], [-8.64, 2.22, 30.21], [-10.56, 2.27, 28.51], [-8.65, 4.18, 27.74], [-2.92, 4.21, 40.64], [-1.02, 6.18, 40.4], [-2.91, 6.18, 38.49], [-1.02, 0.26, 38.01], [-2.91, 6.18, 35.75], [-1.01, 4.2, 35.26], [-2.91, 0.26, 33.46], [-1.01, 6.18, 32.97], [-2.93, 4.2, 30.65], [-1.07, 6.19, 30.16], [-3.14, 6.27, 28.5], [-1.02, 0.18, 27.57], [-2.92, 0.27, 40.64], [-1.02, 2.24, 40.4], [-2.91, 2.23, 38.49], [-1.02, 4.21, 38.01], [-2.91, 2.23, 35.75], [-1.01, 0.26, 35.26], [-2.91, 4.21, 33.46], [-1.01, 2.23, 32.97], [-2.93, 0.29, 30.69], [-0.95, 2.23, 30.39], [-2.56, 2.23, 28.61], [-1.34, 4.63, 27.32]], "largest_force_eV_per_A": 0.031}, "notes_on_the_results": {"warnings": ["The slab of CaSnO₃ carries a field, by which its levels are put 0.36 eV lower at the interface than in its middle. The values are less sure for that.", "The joined cell has rearranged, moving an atom of O in CaSnO₃ by 2.0 Å, and another search could end elsewhere.", "The crystals have begun to react or mix, and the values include that. These atoms have lost at least half of their shortest bonds to their own crystal, and are bonded to the other: 2 O of CaSnO₃ (from Sn to Sc)."]}, "run_times": ["structure search with the learned potential PET-MAD and D3 (212 atoms): 695 s on 16 vCPUs (AMD EPYC).", "r²SCAN+rVV10 potentials and edges of a bulk crystal in our DFT code (20 atoms): 6 s on 16 vCPUs (AMD EPYC).", "HSE06 band edges of a bulk crystal in our DFT code (20 atoms): 8 s on 60 vCPUs (AMD EPYC).", "r²SCAN+rVV10 relaxation of a slab in our DFT code, 3 runs (72 to 212 atoms): 37 to 524 s each on 16 vCPUs (AMD EPYC).", "r²SCAN+rVV10 single point of a slab in our DFT code (212 atoms): 635 s on 60 vCPUs (Intel Xeon).", "r²SCAN+rVV10 single point of a slab in our DFT code, 2 runs (72 to 140 atoms): 56 to 186 s each on 16 vCPUs (AMD EPYC)."]}